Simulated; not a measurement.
{"formula": "CuCo4GaSe8", "space_group": "F-43m", "property": "orbital make-up of the electronic states", "method": {"name": "r²SCAN, with Löwdin's projections of the states", "program": "our DFT code", "known_error": "In our tests on 61 crystals, our DFT code and VASP agreed within 0.05 eV on a centre and 1 point on a share nine times in ten, but another choice of orbitals often changes a share by 10 to 60% of itself, and typically moves a centre by 0.1 eV, or by 0.3 for an early metal's d and 0.7 for a metal's p."}, "notes": ["Our DFT code projects the states on free atoms' orbitals, made orthogonal by Löwdin's method, and our own script averages over energy, so counts and shares are approximate.", "A shell's centre is the mean energy of the middle 80% of its filled states, over all its element's atoms, and its marks are the means around their 10% and 90% points. Its count includes its share of the bonds, so a formally empty shell has one too.", "Energies are from the valence-band top, and states are counted down to −12 eV, or −17 for Ga 4s, Ga 4p and Se 4p. A shell may have gaps between its marks, so its centre is a mean and needn't be a level. Weight in a distant band can pull a mark far out, and the centre too.", "The shares of the highest filled and the lowest empty state are means over any states that are degenerate with them. Those within 0.3 eV can differ, since a flatter band nearby can outweigh that state.", "The rest of the states lies in shells that aren't named, such as most elements' outer s, or in no orbital, as between the atoms. Most metals' empty p shells aren't projected on, so their neighbours' counts and shares take in part of that weight.", "These states are calculated without spin–orbit coupling, which would split Se 4p.", "The remaining notes are on the crystal's structure and ground state.", "r²SCAN puts Cu's and Ag's filled d levels too high, so such a compound's gap is typically 0.6 to 1.1 eV too narrow, and can close."], "structure": {"cell": {"a": 10.076}, "sites": [["Cu", "4a", 0, 0, 0], ["Co", "16e", 0.6278, 0.6278, 0.6278], ["Ga", "4c", 0.25, 0.25, 0.25], ["Se", "16e", 0.3888, 0.3888, 0.3888], ["Se", "16e", 0.8617, 0.8617, 0.8617]], "relaxed_in": "r²SCAN", "starting_structure": "a guess, made by putting other elements into another crystal's structure, and relaxing or resizing it with learned potentials"}, "values": {"filled_shells": {"Cu 3d": {"electrons_per_atom": 9.7, "centre_eV": -2.34, "lower_mark_eV": -3.8, "upper_mark_eV": -1.3}, "Co 3d": {"electrons_per_atom": 7.7, "centre_eV": -1.79, "lower_mark_eV": -3.9, "upper_mark_eV": -0.8}, "Ga 4s": {"electrons_per_atom": 1.1, "centre_eV": -7.85, "lower_mark_eV": -14.2, "upper_mark_eV": -3.2}, "Ga 4p": {"electrons_per_atom": 1.7, "centre_eV": null, "lower_mark_eV": null, "upper_mark_eV": -1.4}, "Se 4p": {"electrons_per_atom": 4.5, "centre_eV": -3.73, "lower_mark_eV": -6.1, "upper_mark_eV": -1.1}}, "shares_within_0.3_eV_of_the_valence_band_top_percent": {"Se 4p": 61, "Co 3d": 28, "Cu 3d": 7, "Ga 4p": 1, "the rest": 4}, "shares_within_0.3_eV_of_the_conduction_band_bottom_percent": {"Co 3d": 60, "Se 4p": 22, "Ga 4p": 4, "Ga 4s": 2, "Cu 3d": 2, "the rest": 11}, "shares_of_the_highest_filled_state_percent": {"Se 4p": 82, "Cu 3d": 8, "Co 3d": 6, "Ga 4p": 1, "the rest": 4}, "shares_of_the_lowest_empty_state_percent": {"Co 3d": 66, "Se 4p": 17, "Ga 4s": 3, "Cu 3d": 2, "Ga 4p": 1, "the rest": 11}}, "ground_state": {"method": "r²SCAN", "program": "our DFT code", "energy_above_hull_meV_per_atom": 8, "magnetic_order": "none"}, "notes_on_the_results": {"notes": ["Part of Ga 4p lies far down, among the s bands, which pull its lower mark down to −14.0 eV, and can pull its centre too, which comes out at −6.48 eV, so neither is given as a value."]}, "run_times": {"this_property": ["Our DFT code, r²SCAN single point with density of states (14 atoms, 5×5×5 k-mesh, 10×10×10 k-mesh for the density of states): 21 s on 16 vCPUs (AMD EPYC)."]}}